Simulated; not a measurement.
{"formula": "Sr2CeCu2Se5", "space_group": "C2/m", "property": "Bader charges", "method": {"name": "r²SCAN, with Bader's analysis of the density", "program": "our DFT code", "known_error": "In our tests on over 100 crystals, our DFT code's and VASP's mean charges of an element differed by 0.01 e in the median, and by about 0.3 e at most, in perchlorates, where our DFT code's match a calculation with all the electrons."}, "notes": ["Sites are numbered by element in the order of the structure's list, and are given only where an element's atoms differ by 0.05 e or more.", "A Bader charge is not an oxidation state: in a salt it's usually smaller, and in an alloy it also counts how the atoms share the space.", "Our own script averages the atoms' charges, and gives any maximum of the density on a bond between two like atoms of a non-metal or metalloid to those atoms.", "The remaining notes are on the crystal's structure and ground state.", "r²SCAN leaves the 4f electron of trivalent Ce at the Fermi level, which can make an insulator a metal. A partly filled 4f shell has several states in r²SCAN, and a calculation can end in one that is up to 0.1 eV per atom above the lowest.", "r²SCAN puts Cu's and Ag's filled d levels too high, so such a compound's gap is typically 0.6 to 1.1 eV too narrow, and can close."], "caution": "The crystal's structure or ground state is in some doubt; see the notes after the results.", "structure": {"cell": {"a": 13.608, "b": 4.159, "c": 9.675, "beta": 115.54}, "sites": [["Sr", "4i", 0.1707, 0, 0.6946], ["Ce", "2a", 0, 0, 0], ["Cu", "4i", 0.4431, 0, 0.7078], ["Se", "2d", 0, 0.5, 0.5], ["Se", "4i", 0.1574, 0, 0.3119], ["Se", "4i", 0.3805, 0, 0.0714]], "relaxed_in": "r²SCAN", "starting_structure": "a guess, made by putting other elements into another crystal's structure, and relaxing or resizing it with learned potentials"}, "values": {"mean_charges_e": {"Sr": 1.54, "Ce": 1.8, "Cu": 0.36, "Se": -1.12}, "charges_of_unlike_sites_e": {"Se1": -1.23, "Se2": -1.07, "Se3": -1.11}, "mean_basin_volumes_Å3": {"Sr": 19.6, "Ce": 19.2, "Cu": 14.4, "Se": 32.0}}, "ground_state": {"method": "r²SCAN", "program": "our DFT code", "energy_above_hull_meV_per_atom": 0, "magnetic_order": "none"}, "notes_on_the_results": {"notes": ["The remaining notes are on the crystal's structure and ground state.", "Its Ce comes out tetravalent, with no moment, which is doubtful in a compound without N, O, F or Cl: in our tests Ce was trivalent in all 30 such compounds that had a gap and a measured structure, though most of their formulas ask for that. So the real crystal, if it exists, may have moments on Ce, and then a narrower gap or none, whatever the method's usual error."]}, "run_times": {"this_property": ["Our DFT code, r²SCAN single point with Bader charges (10 atoms, 144 k-points): 1.7 min on 4 vCPUs (Intel Xeon)."]}}